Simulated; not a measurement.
{"subject": "Diffusion of Ti in place of Al, with one Al vacancy, along the (211) twin boundary of CuAl2 (θ phase)", "series": ["Vacancies, alone or with a guest, diffusing along the (211) twin boundary of CuAl2 (θ phase), in which the moving element changes", "Diffusion of Ti in place of Al, with one Al vacancy, along grain boundaries of CuAl2 (θ phase), in which the boundary changes"], "method": "Plane-wave PAW r²SCAN, at a cutoff of 450 eV, with no spin–orbit coupling, zero-point energy, tunnelling or entropy. The periodic cell has 144 sites and one defect, 8.4 Å from its images. Its size is fixed, as are the atoms at its second boundary, 14.1 Å away. The perfect crystal's cell has 96 sites, and meshes that are about as dense. A learned potential proposed the defect's forms and the hops between them, some of several atoms at once, within about 4.5 Å of the boundary. An optimiser of ours then relaxed on r²SCAN's forces the forms that might be lowest, and the forms and saddles of the lowest routes, aiming at 0.03 eV/Å, on 5 k-points and with a Gaussian smearing of 0.25 eV. It passed by those of the host's hops that the potential, corrected by the case's DFT results, put about 0.3 eV or more under their route's top. Hops in which atoms pass from site to site in a ring round the cell, or that take an antisite about half its width from the rest of the defect, were left out. Each relaxed hop was traced from end to end, in steps that move no atom by more than about 1 Å, so a short one may have no points but its ends and its top. No frequencies were calculated. Each energy is a single point on 27 k-points, with a search for lower electronic states, extrapolated from a smearing of 0.15 eV. There the program solves a few k-points and interpolates to the rest, and the search's trials take a coarser mesh. The other methods are such single points on r²SCAN's deciding structures, on 27 k-points, scaled to their own volume of CuAl2: PBEsol (360 eV, lengths × 1.0011) and RPBE (360 eV, lengths × 1.0199). Lengths, charges and moments are r²SCAN's. A route is a chain of hops that carries Ti on without end, at least partly along the named direction, and its migration barrier is its highest point over that defect's lowest form. A guest and its vacancy or extra atom travel together, within about half the cell's width, so routes on which they part are left out. Of the host's atoms only Al was sent from site to site, so forms and routes with antisites weren't sought, though any that turned up count. They could raise or lower the barrier. Each migration barrier counts from the lowest state in its own cell, so where the boundary binds the mover it can have a higher one than the crystal and still carry more.", "known_errors": "In random cases without a gap, a second search, twice as hard and on another potential, changed the easiest direction's value by 0.03 eV on average (2% of the mean value), and by over 0.1 eV in 4 of 32, and the other direction's by 0.02 eV on average (1% of the mean value), and by over 0.1 eV in 3 of 32. In tests, mostly of metals' grain boundaries, a new search in a cell of about twice the area changed the easiest direction's value by 0.15 eV on average (8% of the mean value), and by over 0.1 eV in 7 of 12, and the other direction's by 0.13 eV on average (6% of the mean value), and by over 0.1 eV in 3 of 11. One ordered boundary or interface at 0 K isn't a real one, which is more disordered and has many routes. ", "lab_check": "Too few measurements could be compared to pass or fail our migration barriers in conducting compounds. The mean error of r²SCAN was 1.56 eV for 3 loosely measured activation energies of guests in films of TiN (205% of their size, with all of ours too high). Such measurements disagree widely, and a film may have open gaps between its grains.", "clean_boundary": {"method": "r²SCAN", "crystal": "θ phase", "disorientation_deg": 68.16, "energy_J_m2": 0.283, "excess_volume_A": -0.0, "work_of_separation_J_m2": 2.2, "roomiest_hole_radius_A": 2.11, "roomiest_hole_radius_in_the_bulk_A": 1.85, "repeat_in_coincidence_cells": 1, "found_by": "A search of 873 trials on interatomic potentials, ranked by the learned PET-MAD, varied the grains' slide, the boundary's number of atoms and its repeat, at the crystal's composition. r²SCAN relaxed the lowest candidates, and this is the lowest of those that ended soundly, or the simplest that ties with it."}, "doubts": ["At the boundary a lone Al vacancy's lowest form has antisites in r²SCAN. Those weren't sought systematically beside the guest, so the pair may be only metastable, and its values don't compare with that vacancy's."], "in_the_perfect_crystal": [{"defect": "Ti in place of Al, with one Al vacancy", "searched": {"PET-MAD": {"starts": 122, "forms": 30, "paths": 49}, "r²SCAN": {"forms": 7, "paths": 4, "further_tops_looked_at": 4}}, "forms": [{"form": "A", "Ti": {"neighbours_A": {"Al": [2.81, 2.81, 2.81, 2.81, 2.92, 2.93, 3.57, 3.58, 3.59, 3.6], "Cu": [3.18, 3.18, 3.18, 3.18, 3.18, 3.18, 3.19, 3.19]}, "next_atom_beyond_those_A": 4.41, "Voronoi_volume_A3": 19.4, "from_the_nearest_Al_site_A": 1.35, "Bader_charge_e": 1.19, "moment_muB": -0.0}, "emptiest_Al_site_before_it_was_emptied": {"neighbours_A": {"Cu": [2.56, 2.56, 2.56, 2.56], "Al": [2.7, 2.85, 2.85, 3.07, 3.07, 3.07, 3.07, 3.19, 3.19, 3.19, 3.19]}, "next_atom_beyond_those_A": 4.24, "Voronoi_volume_A3": 15.6}, "nearest_atom_to_that_site_now_A": 1.36, "Ti_to_that_A": 1.36, "over_the_lowest_form_eV": {"r²SCAN": 0.0}}, {"form": "B", "Ti": {"neighbours_A": {"Cu": [2.59, 2.6, 2.68, 2.69], "Al": [2.75, 2.87, 2.93, 2.93, 3.06, 3.07, 3.16, 3.16, 3.2, 3.2]}, "next_atom_beyond_those_A": 4.12, "Voronoi_volume_A3": 17.2, "from_the_nearest_Al_site_A": 0.17, "Bader_charge_e": 1.18, "moment_muB": 0.0}, "emptiest_Al_site_before_it_was_emptied": {"neighbours_A": {"Cu": [2.56, 2.56, 2.56, 2.56], "Al": [2.7, 2.85, 2.85, 3.07, 3.07, 3.07, 3.07, 3.19, 3.19, 3.19, 3.19]}, "next_atom_beyond_those_A": 4.24, "Voronoi_volume_A3": 15.6}, "nearest_atom_to_that_site_now_A": 2.58, "Ti_to_that_A": 2.69, "over_the_lowest_form_eV": {"r²SCAN": 0.83}}], "main_hops": [{"hop": 1, "between_forms": ["B", "one that isn't listed"], "atoms_that_move_A": [["Al", 2.65]], "Al_at_the_top": {"neighbours_A": {"Cu": [2.34, 2.34]}, "next_atom_beyond_those_A": 2.77, "Voronoi_volume_A3": 19.1, "Bader_charge_e": 1.19, "moment_muB": 0.0}, "top_over_the_lowest_form_eV": {"r²SCAN": 1.46}}, {"hop": 2, "between_forms": ["B", "B"], "atoms_that_move_A": [["Ti", 2.52]], "Ti_at_the_top": {"neighbours_A": {"Cu": [2.44, 2.44], "Al": [2.78, 2.78, 2.79, 2.79]}, "next_atom_beyond_those_A": 3.2, "Voronoi_volume_A3": 18.6, "Bader_charge_e": 1.17, "moment_muB": 0.86}, "top_over_its_two_ends_eV": {"r²SCAN": [0.67, 0.67]}, "top_over_the_lowest_form_eV": {"r²SCAN": 1.5}}], "lowest_route_in_any_direction": {"hops_in_a_repeat": 9, "repeat_A": 4.87, "highest_hop": 2, "migration_barrier_eV": {"r²SCAN": 1.5, "PBEsol": 1.39, "RPBE": 1.33}}}], "at_the_boundary": [{"defect": "Ti in place of Al, with one Al vacancy", "searched": {"PET-MAD": {"starts": 700, "forms": 304, "paths": 368}, "r²SCAN": {"forms": 12, "paths": 7}}, "forms": [{"form": "A", "Ti": {"height_A": 2.49, "neighbours_A": {"Al": [2.77, 2.78, 2.81, 2.83, 2.91, 2.93, 3.3, 3.42], "Cu": [3.04, 3.15, 3.17, 3.18, 3.18, 3.2, 3.21, 3.26]}, "next_atom_beyond_those_A": 3.56, "Voronoi_volume_A3": 18.9, "from_the_nearest_Al_site_A": 1.17, "moment_muB": 0.0}, "emptiest_Al_site_before_it_was_emptied": {"height_A": 3.68, "neighbours_A": {"Cu": [2.53, 2.53, 2.54, 2.56], "Al": [2.64, 2.81, 2.82, 3.04, 3.07, 3.08, 3.09, 3.1, 3.11, 3.25, 3.26]}, "next_atom_beyond_those_A": 4.22, "Voronoi_volume_A3": 15.2}, "nearest_atom_to_that_site_now_A": 1.47, "Ti_to_that_A": 1.47, "over_the_lowest_form_eV": {"r²SCAN": 0.0}}, {"form": "B", "Ti": {"height_A": 2.5, "neighbours_A": {"Al": [2.78, 2.82, 2.87, 2.87, 2.94, 2.94, 3.23, 3.31, 3.4], "Cu": [2.97, 2.99, 3.01, 3.02, 3.03, 3.18, 3.62]}, "next_atom_beyond_those_A": 4.0, "Voronoi_volume_A3": 18.6, "from_the_nearest_Al_site_A": 0.97, "Bader_charge_e": 1.2, "moment_muB": 0.0}, "emptiest_Al_site_before_it_was_emptied": {"height_A": 1.02, "neighbours_A": {"Cu": [2.46, 2.5, 2.55, 3.09], "Al": [2.7, 2.75, 2.9, 2.91, 2.98]}, "next_atom_beyond_those_A": 3.12, "Voronoi_volume_A3": 16.0}, "nearest_atom_to_that_site_now_A": 1.82, "Ti_to_that_A": 1.82, "over_the_lowest_form_eV": {"r²SCAN": 0.01}}, {"form": "C", "Ti": {"height_A": 1.32, "neighbours_A": {"Cu": [2.61, 2.64, 2.67], "Al": [2.79, 2.84, 2.89, 2.9, 2.98, 3.05, 3.06, 3.15, 3.21, 3.29]}, "next_atom_beyond_those_A": 3.65, "Voronoi_volume_A3": 17.8, "from_the_nearest_Al_site_A": 0.16, "moment_muB": 0.08}, "emptiest_Al_site_before_it_was_emptied": {"height_A": 0.72, "neighbours_A": {"Cu": [2.45, 2.52, 2.67, 2.71], "Al": [2.63, 2.74, 2.75, 2.83, 3.05, 3.06, 3.08, 3.2, 3.22]}, "next_atom_beyond_those_A": 3.81, "Voronoi_volume_A3": 15.4}, "nearest_atom_to_that_site_now_A": 2.25, "Ti_to_that_A": 2.71, "over_the_lowest_form_eV": {"r²SCAN": 0.78}}, {"form": "D", "Ti": {"height_A": 0.99, "neighbours_A": {"Cu": [2.57, 2.69, 2.88, 3.04], "Al": [2.67, 2.74, 2.79, 2.82, 2.87, 2.92, 2.93, 2.94, 3.19]}, "next_atom_beyond_those_A": 3.74, "Voronoi_volume_A3": 15.9, "from_the_nearest_Al_site_A": 0.46, "Bader_charge_e": 1.02, "moment_muB": 0.0}, "emptiest_Al_site_before_it_was_emptied": {"height_A": 1.02, "neighbours_A": {"Cu": [2.45, 2.49, 2.52], "Al": [2.7, 2.73, 2.74, 2.8, 2.94, 2.98, 3.04, 3.07]}, "next_atom_beyond_those_A": 3.17, "Voronoi_volume_A3": 15.2}, "nearest_atom_to_that_site_now_A": 2.38, "Ti_to_that_A": 4.51, "over_the_lowest_form_eV": {"r²SCAN": 0.89}}, {"form": "E", "Ti": {"height_A": 0.89, "neighbours_A": {"Cu": [2.55, 2.65, 2.9, 2.95], "Al": [2.65, 2.72, 2.74, 2.81, 2.82, 2.93, 2.96, 3.03, 3.09]}, "next_atom_beyond_those_A": 3.99, "Voronoi_volume_A3": 15.5, "from_the_nearest_Al_site_A": 0.35, "Bader_charge_e": 1.0, "moment_muB": 0.27}, "emptiest_Al_site_before_it_was_emptied": {"height_A": 1.7, "neighbours_A": {"Cu": [2.54, 2.54, 2.55, 2.58], "Al": [2.73, 2.8, 2.82, 2.93, 2.98, 3.07, 3.13, 3.18, 3.2, 3.25]}, "next_atom_beyond_those_A": 3.67, "Voronoi_volume_A3": 15.6}, "nearest_atom_to_that_site_now_A": 2.58, "Ti_to_that_A": 4.0, "over_the_lowest_form_eV": {"r²SCAN": 0.94}}, {"form": "F", "Ti": {"height_A": 0.87, "neighbours_A": {"Cu": [2.51, 2.72, 2.87, 2.9], "Al": [2.69, 2.75, 2.77, 2.82, 2.93, 2.98, 3.14, 3.16]}, "next_atom_beyond_those_A": 3.87, "Voronoi_volume_A3": 17.8, "from_the_nearest_Al_site_A": 0.35, "Bader_charge_e": 1.07, "moment_muB": 0.61}, "emptiest_Al_site_before_it_was_emptied": {"height_A": 1.36, "neighbours_A": {"Cu": [2.51, 2.59, 2.6], "Al": [2.75, 2.83, 2.89, 2.91, 2.94, 3.04, 3.04, 3.06]}, "next_atom_beyond_those_A": 3.24, "Voronoi_volume_A3": 16.5}, "nearest_atom_to_that_site_now_A": 2.6, "Ti_to_that_A": 2.6, "over_the_lowest_form_eV": {"r²SCAN": 0.98}}], "main_hops": [{"hop": 1, "between_forms": ["C", "F"], "atoms_that_move_A": [["Ti", 2.48]], "Ti_at_the_top": {"height_A": 0.97, "neighbours_A": {"Cu": [2.53, 2.86, 3.03, 3.13], "Al": [2.63, 2.82, 2.82, 2.86, 3.18]}, "next_atom_beyond_those_A": 3.27, "Voronoi_volume_A3": 19.0, "moment_muB": 0.77}, "top_over_its_two_ends_eV": {"r²SCAN": [0.42, 0.22]}, "top_over_the_lowest_form_eV": {"r²SCAN": 1.2}}, {"hop": 2, "between_forms": ["one that isn't listed", "one that isn't listed"], "atoms_that_move_A": [["Al", 3.01]], "Al_at_the_top": {"height_A": 1.51, "neighbours_A": {"Cu": [2.38, 2.41], "Al": [2.63, 2.66, 2.68]}, "next_atom_beyond_those_A": 3.05, "Voronoi_volume_A3": 17.8, "moment_muB": -0.0}, "top_over_the_lowest_form_eV": {"r²SCAN": 1.33}}, {"hop": 3, "between_forms": ["D", "E"], "atoms_that_move_A": [["Al", 2.39]], "Al_at_the_top": {"height_A": 1.28, "neighbours_A": {"Cu": [2.35, 2.36]}, "next_atom_beyond_those_A": 2.67, "Voronoi_volume_A3": 18.4, "Bader_charge_e": 1.23, "moment_muB": 0.0}, "top_over_its_two_ends_eV": {"r²SCAN": [0.51, 0.46]}, "top_over_the_lowest_form_eV": {"r²SCAN": 1.4}}], "lowest_route_along_[01-1]": {"hops_in_a_repeat": 10, "repeat_A": {"[01-1]": 0.84, "normal to [01-1]": 4.8}, "highest_hop": 3, "migration_barrier_eV": {"r²SCAN": 1.4, "PBEsol": 1.29, "RPBE": 1.19}}, "lowest_route_along_the_normal_to_[01-1]": {"hops_in_a_repeat": 10, "repeat_A": {"[01-1]": 0.84, "normal to [01-1]": 4.8}, "highest_hop": 3, "migration_barrier_eV": {"r²SCAN": 1.4, "PBEsol": 1.29, "RPBE": 1.19}}}], "result": {"in the perfect crystal": {"migration_barrier_eV": {"r²SCAN": 1.5, "PBEsol": 1.39, "RPBE": 1.33}}, "along [01-1]": {"migration_barrier_eV": {"r²SCAN": 1.4, "PBEsol": 1.29, "RPBE": 1.19}}, "along the normal to [01-1]": {"migration_barrier_eV": {"r²SCAN": 1.4, "PBEsol": 1.29, "RPBE": 1.19}}, "segregation_energy_eV_negative_if_bound": {"r²SCAN": -0.27, "PBEsol": -0.3, "RPBE": -0.3}, "easiest_top_over_the_lowest_state_in_the_perfect_crystal_eV": {"r²SCAN": 1.13, "PBEsol": 0.98, "RPBE": 0.89}, "easiest_direction_less_the_perfect_crystal_eV": {"r²SCAN": -0.1, "PBEsol": -0.1, "RPBE": -0.14}, "agreement": "The methods agree on the sign. In r²SCAN, PBEsol and RPBE the migration barrier is lower along the boundary. They span 0.04 eV, or 29% of the largest.", "with_the_segregation_energy_counted": {"about": "That difference plus the segregation energy is the change in the activation energy of the flux that this defect carries, while it's dilute and in equilibrium with the perfect crystal. A strongly bound one soon fills its sites, and then gains less. Another defect may carry more.", "easiest_direction_less_the_perfect_crystal_eV": {"r²SCAN": -0.37, "PBEsol": -0.41, "RPBE": -0.44}, "agreement": "The methods agree on the sign. In r²SCAN, PBEsol and RPBE that flux has a lower activation energy along the boundary. They span 0.07 eV, or 16% of the largest."}, "log10_rates": {"about": "The common logarithm of (kT/h) exp(−E/kT), per second, with that migration barrier as E. The prefactor is assumed, and entropies and correlation are left out, so it may be off by a few powers of ten. It's for a defect that is already there.", "at_100_C": {"easiest direction": {"r²SCAN": -6.0, "PBEsol": -4.5, "RPBE": -3.2, "spread": 2.8}, "perfect crystal": {"r²SCAN": -7.4, "PBEsol": -5.9, "RPBE": -5.1, "spread": 2.3}}, "at_400_C": {"easiest direction": {"r²SCAN": 2.7, "PBEsol": 3.5, "RPBE": 4.2, "spread": 1.5}, "perfect crystal": {"r²SCAN": 1.9, "PBEsol": 2.7, "RPBE": 3.2, "spread": 1.3}}}}, "structures": {"of": "Ti in place of Al, with one Al vacancy, at the boundary, relaxed in r²SCAN", "cell_A": [[6.8402, -4.8015, 0.0], [1.689, 9.603, 0.0], [0.0, 0.0, 28.1067]], "boundary_at_z_A": 14.05, "symbols": "Cu Cu Cu Cu Cu Cu Cu Cu Al Al Al Al Al Al Al Al Al Al Al Al Al Al Al Al Cu Cu Cu Cu Cu Cu Cu Cu Cu Cu Cu Cu Cu Cu Cu Cu Cu Cu Cu Cu Cu Cu Cu Cu Cu Cu Cu Cu Cu Cu Cu Cu Cu Cu Cu Cu Cu Cu Cu Cu Al Al Al Al Al Al Al Al Al Al Al Al Al Al Al Al Al Al Al Al Al Al Al Al Al Al Al Al Al Al Al Al Al Al Al Al Al Al Al Al Al Al Al Al Al Al Al Al Al Al Al Al Al Al Al Al Al Al Al Al Al Al Al Al Al Al Al Al Al Al Al Al Al Al Al Al Al Al Ti", "lowest_form_A": [[1.46, 2.08, 0.71], [7.63, 3.55, 1.82], [1.59, 2.34, 26.37], [3.09, 0.71, 27.65], [2.31, 6.88, 0.71], [8.48, 8.35, 1.82], [2.43, 7.14, 26.37], [3.93, 5.51, 27.65], [5.3, 4.05, 1.02], [6.82, 1.18, 1.32], [2.38, 4.43, 1.5], [3.8, 1.88, 1.7], [5.43, 0.67, 26.75], [0.71, 0.08, 27.03], [3.82, 3.08, 27.09], [7.02, 2.82, 27.39], [6.14, 8.85, 1.02], [7.67, 5.98, 1.32], [3.22, 9.23, 1.5], [4.64, 6.68, 1.7], [6.27, 5.47, 26.75], [1.55, 4.88, 27.03], [4.67, 7.88, 27.09], [7.87, 7.62, 27.39], [5.32, 0.3, 3.06], [3.79, 1.77, 4.25], [2.27, 3.23, 5.42], [8.47, 4.73, 6.6], [6.11, 1.4, 7.75], [4.6, 2.89, 8.92], [3.11, 4.34, 10.14], [0.77, 1.01, 11.32], [6.91, 2.51, 12.33], [5.43, 4.14, 13.62], [6.94, 2.59, 14.76], [0.84, 1.18, 15.88], [3.19, 4.47, 17.12], [4.76, 2.98, 18.27], [6.27, 1.55, 19.39], [0.07, 0.08, 20.62], [2.42, 3.42, 21.78], [3.93, 1.95, 22.94], [5.41, 0.52, 24.15], [7.76, 3.89, 25.3], [6.16, 5.1, 3.06], [4.64, 6.58, 4.26], [3.12, 8.04, 5.43], [9.31, 9.53, 6.58], [6.96, 6.2, 7.78], [5.45, 7.68, 8.94], [3.94, 9.13, 10.15], [1.56, 5.74, 11.31], [7.79, 7.41, 12.38], [6.28, 8.96, 13.65], [7.83, 7.54, 14.84], [1.65, 5.98, 15.84], [4.08, 9.26, 17.1], [5.6, 7.84, 18.26], [7.09, 6.35, 19.47], [0.92, 4.89, 20.62], [3.26, 8.22, 21.78], [4.77, 6.76, 22.94], [6.25, 5.32, 24.16], [8.6, 8.68, 25.3], [1.45, 2.06, 3.27], [3.84, 4.24, 3.69], [6.15, 2.62, 3.72], [8.46, 4.72, 4.02], [5.28, 0.24, 5.63], [7.62, 2.4, 5.96], [2.3, 0.77, 6.08], [4.63, 2.93, 6.37], [2.26, 3.18, 7.99], [3.77, 0.54, 8.33], [6.94, 3.72, 8.39], [0.78, 1.06, 8.75], [6.09, 1.35, 10.28], [0.76, 3.48, 10.61], [3.14, 1.86, 10.77], [5.45, 4.07, 11.04], [3.09, 4.19, 12.7], [7.81, 4.78, 13.01], [4.69, 1.76, 13.06], [1.49, 2.1, 13.42], [3.15, 0.76, 15.07], [1.44, 3.59, 15.66], [4.67, 2.96, 15.75], [7.07, 2.72, 17.29], [2.53, 2.04, 17.75], [0.07, 0.02, 18.07], [3.28, 4.54, 19.66], [0.93, 2.4, 19.98], [6.26, 4.0, 20.09], [3.93, 1.87, 20.39], [6.27, 1.64, 21.98], [4.77, 4.28, 22.34], [1.59, 1.09, 22.39], [7.75, 3.78, 22.75], [2.43, 3.48, 24.31], [7.75, 1.4, 24.6], [5.37, 3.0, 24.81], [3.08, 0.8, 25.08], [2.3, 6.86, 3.27], [4.68, 9.04, 3.69], [6.99, 7.42, 3.72], [9.31, 9.52, 4.02], [6.13, 5.05, 5.63], [8.46, 7.2, 5.96], [3.14, 5.57, 6.08], [5.47, 7.73, 6.38], [3.11, 7.99, 8.0], [4.61, 5.36, 8.33], [7.78, 8.53, 8.37], [1.61, 5.86, 8.73], [6.96, 6.19, 10.33], [1.61, 8.26, 10.6], [3.99, 6.65, 10.81], [6.27, 8.87, 11.08], [3.93, 9.01, 12.73], [8.72, 9.7, 13.49], [5.56, 6.58, 13.08], [2.35, 6.85, 13.32], [4.01, 5.56, 15.08], [2.47, 8.37, 15.42], [6.95, 5.12, 15.54], [5.53, 7.7, 15.76], [7.93, 7.44, 17.38], [5.51, 5.34, 17.76], [3.22, 6.94, 17.73], [0.93, 4.82, 18.13], [4.1, 9.34, 19.64], [1.76, 7.21, 19.99], [7.09, 8.89, 19.93], [4.75, 6.68, 20.39], [7.12, 6.45, 22.0], [5.64, 9.09, 22.28], [2.43, 5.9, 22.4], [8.6, 8.58, 22.74], [3.27, 8.29, 24.32], [8.6, 6.2, 24.59], [6.21, 7.8, 24.8], [3.92, 5.6, 25.08], [5.52, 0.38, 16.54]], "top_of_the_easiest_route_A": [[1.46, 2.08, 0.71], [7.63, 3.55, 1.82], [1.59, 2.34, 26.37], [3.09, 0.71, 27.65], [2.31, 6.88, 0.71], [8.48, 8.35, 1.82], [2.43, 7.14, 26.37], [3.93, 5.51, 27.65], [5.3, 4.05, 1.02], [6.82, 1.18, 1.32], [2.38, 4.43, 1.5], [3.8, 1.88, 1.7], [5.43, 0.67, 26.75], [0.71, 0.08, 27.03], [3.82, 3.08, 27.09], [7.02, 2.82, 27.39], [6.14, 8.85, 1.02], [7.67, 5.98, 1.32], [3.22, 9.23, 1.5], [4.64, 6.68, 1.7], [6.27, 5.47, 26.75], [1.55, 4.88, 27.03], [4.67, 7.88, 27.09], [7.87, 7.62, 27.39], [5.32, 0.28, 3.06], [3.8, 1.71, 4.24], [2.29, 3.15, 5.4], [8.48, 4.6, 6.55], [6.14, 1.25, 7.75], [4.61, 2.7, 8.9], [3.14, 4.17, 10.12], [0.79, 0.84, 11.15], [7.01, 2.39, 12.34], [5.76, 4.25, 13.28], [7.02, 2.92, 14.8], [1.03, 1.42, 15.88], [3.18, 4.7, 17.17], [4.72, 3.2, 18.29], [6.24, 1.73, 19.45], [0.07, 0.21, 20.63], [2.4, 3.54, 21.81], [3.91, 2.04, 22.96], [5.4, 0.58, 24.17], [7.75, 3.91, 25.31], [6.17, 5.07, 3.06], [4.64, 6.5, 4.23], [3.13, 7.94, 5.4], [9.32, 9.4, 6.56], [6.98, 6.07, 7.68], [5.48, 7.51, 8.86], [4.0, 8.95, 10.06], [1.66, 5.65, 11.28], [7.71, 7.06, 12.4], [6.31, 8.9, 13.61], [8.09, 7.73, 14.78], [1.73, 6.22, 15.92], [4.11, 9.43, 17.13], [5.61, 7.96, 18.3], [7.11, 6.5, 19.46], [0.88, 5.03, 20.63], [3.25, 8.34, 21.8], [4.76, 6.84, 22.96], [6.25, 5.38, 24.17], [8.59, 8.72, 25.31], [1.45, 2.02, 3.26], [3.84, 4.18, 3.67], [6.15, 2.58, 3.71], [8.48, 4.67, 4.01], [5.3, 0.15, 5.6], [7.62, 2.27, 5.93], [2.31, 0.68, 6.06], [4.64, 2.82, 6.37], [2.28, 3.05, 7.96], [3.79, 0.38, 8.27], [6.96, 3.58, 8.33], [0.8, 0.9, 8.65], [6.14, 1.15, 10.3], [0.79, 3.28, 10.58], [3.21, 1.65, 10.74], [5.56, 3.87, 10.86], [3.35, 4.37, 12.74], [8.2, 4.64, 13.09], [4.71, 1.86, 13.08], [3.31, 0.86, 15.09], [1.9, 3.8, 15.26], [6.15, 0.57, 15.48], [4.65, 4.59, 15.34], [7.03, 2.93, 17.31], [4.72, 0.72, 17.72], [2.4, 2.36, 17.8], [0.11, 0.22, 18.07], [3.22, 4.71, 19.69], [0.9, 2.55, 20.02], [6.23, 4.18, 20.13], [3.89, 2.03, 20.41], [6.24, 1.75, 22.02], [4.74, 4.37, 22.37], [1.57, 1.21, 22.41], [7.75, 3.87, 22.76], [2.41, 3.54, 24.34], [7.74, 1.43, 24.61], [5.37, 3.05, 24.82], [3.07, 0.83, 25.08], [2.29, 6.82, 3.26], [4.69, 8.98, 3.68], [7.0, 7.39, 3.7], [9.32, 9.47, 4.01], [6.13, 4.94, 5.6], [8.48, 7.09, 5.91], [3.15, 5.48, 6.06], [5.5, 7.63, 6.33], [3.13, 7.82, 7.94], [4.65, 5.19, 8.28], [7.82, 8.37, 8.36], [1.64, 5.7, 8.72], [7.0, 6.01, 10.21], [1.67, 8.11, 10.52], [4.03, 6.5, 10.73], [6.33, 8.6, 11.03], [4.02, 9.0, 12.63], [8.7, 9.41, 12.96], [5.3, 6.62, 13.27], [2.41, 6.8, 13.46], [2.55, 8.54, 15.48], [7.19, 5.42, 15.52], [5.63, 7.78, 15.79], [7.98, 7.7, 17.33], [5.56, 5.51, 17.74], [3.21, 7.13, 17.81], [0.9, 5.04, 18.07], [4.11, 9.49, 19.68], [1.73, 7.36, 20.02], [7.09, 8.98, 20.1], [4.76, 6.81, 20.41], [7.1, 6.53, 22.03], [5.6, 9.17, 22.35], [2.42, 6.01, 22.41], [8.58, 8.68, 22.75], [3.25, 8.34, 24.34], [8.58, 6.24, 24.61], [6.22, 7.85, 24.82], [3.92, 5.64, 25.08], [1.82, 2.15, 13.14]]}, "run_times": ["search for forms and paths on the learned potential PET-MAD (143 atoms): 4,091 s on 16 vCPUs (AMD EPYC).", "r²SCAN relaxations of forms, paths and saddles in the DFT code, 9 runs (143 atoms): 15 to 88 s each on one H100.", "force constants on the learned potential PET-MAD, from which DFT's optimiser starts, 8 runs (143 atoms): 32 to 100 s each on 8 vCPUs (AMD EPYC, Intel Xeon).", "search for forms and paths on the learned potential PET-MAD, 10 runs (95 to 143 atoms): 3 to 686 s each on 8 vCPUs (AMD EPYC, Intel Xeon).", "r²SCAN single point, with a search for lower electronic states, in the DFT code, 13 runs (95 to 143 atoms): 19 to 47 s each on one H100.", "PBEsol stresses of the perfect crystal, for its lattice, in the DFT code (6 atoms): 51 s on 16 vCPUs (AMD EPYC).", "PBEsol single point, with a search for lower electronic states, in the DFT code, 6 runs (95 to 143 atoms): 15 to 26 s each on one H100.", "RPBE stresses of the perfect crystal, for its lattice, in the DFT code (6 atoms): 49 s on 16 vCPUs (AMD EPYC).", "RPBE single point, with a search for lower electronic states, in the DFT code, 6 runs (95 to 143 atoms): 16 to 27 s each on one H100.", "r²SCAN single point, with a search for lower electronic states, in the DFT code (144 atoms): 30 s on one H200.", "PBEsol single point, with a search for lower electronic states, in the DFT code (144 atoms): 15 s on one H200.", "RPBE single point, with a search for lower electronic states, in the DFT code (144 atoms): 20 s on one H200.", "r²SCAN relaxations of forms, paths and saddles in the DFT code, 15 runs (95 atoms): 199 to 2,107 s each on 8 vCPUs (AMD EPYC, AMD EPYC 9755, Intel Xeon, Intel Xeon 6975P-C).", "r²SCAN single point, with a search for lower electronic states, in the DFT code (96 atoms): 247 s on 8 vCPUs (AMD EPYC).", "PBEsol single point, with a search for lower electronic states, in the DFT code (96 atoms): 120 s on 8 vCPUs (AMD EPYC).", "RPBE single point, with a search for lower electronic states, in the DFT code (96 atoms): 129 s on 8 vCPUs (AMD EPYC)."]}